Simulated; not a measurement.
{"formula": "PdTa4S8", "space_group": "P6_3/mmc", "property": "plasma frequency and Fermi velocity", "method": {"name": "r²SCAN", "program": "The DFT code and BoltzTraP2 26.3.1", "known_error": "In our tests on 28 metals, its plasma frequencies missed the measured ones by 13% in the median and were mostly too high, most of all in the magnets Fe and FeSn, at 1.7 and 2.6 times the measured."}, "notes": ["BoltzTraP2 interpolated the bands from 555 irreducible k-points. The sums over the Fermi surface are at 300 K, without spin–orbit coupling. The plasma frequency is Drude's, unscreened. All electrons are taken to have one mean free path λ, which isn't calculated. Correlations that make electrons heavier are left out.", "These are the figures of the magnetic order that is given, and can change much with that order.", "The remaining notes are on the crystal's structure and ground state.", "r²SCAN can give a metal moments that are too large, or that the real one lacks, and can choose the wrong order."], "values": {"plasma_frequency_eV": 1.76, "rms_fermi_velocity_1e5_m_per_s": 2.22, "resistivity_times_mean_free_path_1e-16_ohm_m2": 37.3, "lowest_plasma_frequency_eV": 1.73, "highest_plasma_frequency_eV": 1.8, "resistivity_times_mean_free_path_along_best_axis_1e-16_ohm_m2": 35.0, "resistivity_times_mean_free_path_along_worst_axis_1e-16_ohm_m2": 38.5, "spin_polarisation_of_current_percent": -6}, "structure": {"cell": {"a": 6.688, "c": 12.432}, "sites": [["Pd", "2a", 0, 0, 0], ["Ta", "2b", 0, 0, 0.25], ["Ta", "6h", 0.4925, 0.985, 0.25], ["S", "4f", "1/3", "2/3", 0.1199], ["S", "12k", 0.1692, 0.3384, 0.6275]], "relaxed_in": "r²SCAN", "starting_structure": "a guess, made by putting other elements into another crystal's structure, and relaxing or resizing it with learned potentials"}, "ground_state": {"method": "r²SCAN", "program": "dft", "energy_above_hull_meV_per_atom": 0, "magnetic_order": "ferromagnetic"}, "notes_on_the_results": {"notes": ["The plasma frequency is 1.73 eV in the ab plane and 1.80 along c, with a root mean square of 1.76.", "The resistivity times λ is 38.5 × 10⁻¹⁶ Ω m² in the ab plane and 35.0 along c, with a harmonic mean of 37.3.", "The mean plasma frequency is 1.20 eV for the majority spin and 1.28 eV for the minority spin, which add in squares. In these sums the two spins have 0.21 and 0.23 states per eV and atom, with root-mean-square velocities of 2.21 and 2.23 × 10⁵ m/s. With one relaxation time, the current's spin polarisation is 6%, in favour of the minority spin."]}, "run_times": {"this_property": ["r²SCAN single point with band energies, 8 runs (26 atoms, 180 k-points, spin-polarised): from 42 s (bands at 40 k-points) to 3.1 min (bands at 320 k-points) on 16 vCPUs (AMD EPYC), summing to 16 min.", "BoltzTraP2, band interpolation and Boltzmann transport, 4 runs (26 atoms, 16 bands): from 3 s (40 irreducible k-points) to 5 s (555 irreducible k-points) on 4 vCPUs (AMD EPYC), summing to 17 s.", "Together these used 4.4 vCPU-hours."]}}